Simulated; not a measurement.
{"series": "The wires of Mo3Al (A15) along [110]", "what_changes": "the diameter, and with it the cross-section's shape and any surplus element", "about": "These values are gathered from the members' own records, and the series may have further members that aren't given here. A pair of members is compared in the methods that have both. The methods disagree on it if two put it in opposite orders, each by more than any stated margin, and it's otherwise too close to tell if one is within that margin. Signs are counted likewise. A percentage is null where the mean size is within the margin. Agreement between methods doesn't show that they're right.", "quantities": [{"quantity": "the ballistic conductance per area along [110], in 1/(fΩ m²)", "methods_and_checks": [{"for": ["0.44 nm, of Al2Mo5"], "about": "Plane-wave DFT in VASP, for perfect, free-standing cuts through the crystal, relaxed in r²SCAN in their shortest repeat, and scaled to each other method's lattice. Sizes are nominal. The ballistic conductance counts the open channels at 300 K, and isn't a resistivity. It hasn't been checked against measurements."}, {"for": ["0.64 nm, of Al4Mo11", "0.81 nm, of Al6Mo18"], "about": "Plane-wave DFT in VASP, for perfect, free-standing cuts through the crystal, relaxed in r²SCAN in their shortest repeat, and scaled to each other method's lattice. PBEsol+SOC has spin–orbit coupling. Sizes are nominal. The ballistic conductance counts the open channels at 300 K, and isn't a resistivity. It hasn't been checked against measurements."}], "members": [{"member": "0.44 nm, of Al2Mo5", "note": "It has moments in r²SCAN, unlike the bulk in these runs. r²SCAN tends to overestimate a metal's moments, so they may be too large or spurious. The methods differ by over half on the largest moment, which is part of their spread. In r²SCAN and RPBE it has a gap, so only thermal carriers conduct, and their number is very unsure, as these functionals usually underestimate gaps. The work function is then counted from within that gap. In PBEsol the conductance changes by over half within 0.1 eV of the chemical potential, so a small error in the levels would move it much.", "r²SCAN": 0.0116, "PBEsol": 0.269, "RPBE": 0.0953}, {"member": "0.64 nm, of Al4Mo11", "note": "In r²SCAN two starts ended in different states of the spins. ", "r²SCAN": 0.509, "PBEsol": 0.58, "RPBE": 0.537, "PBEsol+SOC": 0.576}, {"member": "0.81 nm, of Al6Mo18", "note": "It has moments in r²SCAN, unlike the bulk in these runs. r²SCAN tends to overestimate a metal's moments, so they may be too large or spurious. The methods differ by over half on the largest moment, which is part of their spread. Its moments gain only 10 meV, on few k-points, and weren't checked on denser ones, which removed some such gains in other wires. In r²SCAN the conductance changes by over half within 0.1 eV of the chemical potential, so a small error in the levels would move it much.", "r²SCAN": 0.2, "PBEsol": 0.296, "RPBE": 0.304, "PBEsol+SOC": 0.308}], "agreement": {"margin": 0.01, "all methods": {"on_each_member's_sign": {"agree": 3, "disagree": 0}, "on_each_pair's_order": {"agree": 3, "disagree": 0}}, "PBEsol against r²SCAN": {"on_each_member's_sign": {"agree": 3, "disagree": 0}, "on_each_pair's_order": {"agree": 3, "disagree": 0}, "mean_difference": 0.141, "mean_absolute_difference_as_percent_of_the_mean_size": 58.9, "mean_absolute_difference_in_changes_between_members_as_percent_of_their_mean_size": 37.5}, "RPBE against r²SCAN": {"on_each_member's_sign": {"agree": 3, "disagree": 0}, "on_each_pair's_order": {"agree": 3, "disagree": 0}, "mean_difference": 0.0719, "mean_absolute_difference_as_percent_of_the_mean_size": 29.9, "mean_absolute_difference_in_changes_between_members_as_percent_of_their_mean_size": 15.3}, "PBEsol+SOC against r²SCAN": {"on_each_member's_sign": {"agree": 2, "disagree": 0}, "on_each_pair's_order": {"agree": 1, "disagree": 0}, "mean_difference": 0.0875, "mean_absolute_difference_as_percent_of_the_mean_size": 24.7, "mean_absolute_difference_in_changes_between_members_as_percent_of_their_mean_size": 13.3}}}, {"quantity": "the excess energy over the bulk and any surplus element, for the nominal surface, in J/m²", "methods_and_checks": [{"for": ["0.44 nm, of Al2Mo5"], "about": "Plane-wave DFT in VASP, for perfect, free-standing cuts through the crystal, relaxed in r²SCAN in their shortest repeat, and scaled to each other method's lattice. Sizes are nominal. The ballistic conductance counts the open channels at 300 K, and isn't a resistivity. It hasn't been checked against measurements."}, {"for": ["0.64 nm, of Al4Mo11", "0.81 nm, of Al6Mo18"], "about": "Plane-wave DFT in VASP, for perfect, free-standing cuts through the crystal, relaxed in r²SCAN in their shortest repeat, and scaled to each other method's lattice. PBEsol+SOC has spin–orbit coupling. Sizes are nominal. The ballistic conductance counts the open channels at 300 K, and isn't a resistivity. It hasn't been checked against measurements."}], "members": [{"member": "0.44 nm, of Al2Mo5", "note": "It has moments in r²SCAN, unlike the bulk in these runs. r²SCAN tends to overestimate a metal's moments, so they may be too large or spurious. The methods differ by over half on the largest moment, which is part of their spread. In r²SCAN and RPBE it has a gap, so only thermal carriers conduct, and their number is very unsure, as these functionals usually underestimate gaps. The work function is then counted from within that gap. In PBEsol the conductance changes by over half within 0.1 eV of the chemical potential, so a small error in the levels would move it much.", "r²SCAN": 2.88, "PBEsol": 3.06, "RPBE": 2.49}, {"member": "0.64 nm, of Al4Mo11", "note": "In r²SCAN two starts ended in different states of the spins. ", "r²SCAN": 2.94, "PBEsol": 3.04, "RPBE": 2.52}, {"member": "0.81 nm, of Al6Mo18", "note": "It has moments in r²SCAN, unlike the bulk in these runs. r²SCAN tends to overestimate a metal's moments, so they may be too large or spurious. The methods differ by over half on the largest moment, which is part of their spread. Its moments gain only 10 meV, on few k-points, and weren't checked on denser ones, which removed some such gains in other wires. In r²SCAN the conductance changes by over half within 0.1 eV of the chemical potential, so a small error in the levels would move it much.", "r²SCAN": 3.08, "PBEsol": 3.19, "RPBE": 2.65}], "agreement": {"margin": 0.03, "all methods": {"on_each_member's_sign": {"agree": 3, "disagree": 0}, "on_each_pair's_order": {"agree": 2, "disagree": 0, "too_close_to_tell": 1}}, "PBEsol against r²SCAN": {"on_each_member's_sign": {"agree": 3, "disagree": 0}, "on_each_pair's_order": {"agree": 2, "disagree": 0, "too_close_to_tell": 1}, "mean_difference": 0.13, "mean_absolute_difference_as_percent_of_the_mean_size": 4.4, "mean_absolute_difference_in_changes_between_members_as_percent_of_their_mean_size": 40.0}, "RPBE against r²SCAN": {"on_each_member's_sign": {"agree": 3, "disagree": 0}, "on_each_pair's_order": {"agree": 2, "disagree": 0, "too_close_to_tell": 1}, "mean_difference": -0.413, "mean_absolute_difference_as_percent_of_the_mean_size": 13.9, "mean_absolute_difference_in_changes_between_members_as_percent_of_their_mean_size": 20.0}}}]}